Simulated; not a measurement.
{"property": "nucleation of a metal on a surface: a small cluster, flat against heaped", "metal": "Rh", "atoms": 3, "substrate": "bare GaN(10-10)", "series": ["Rh clusters on bare GaN(10-10), by the number of atoms", "Clusters of 3 atoms on bare GaN(10-10), by the metal", "Clusters of 3 Rh atoms, by the substrate"], "slab": "The slab was cut from the bulk crystal, with 4 bilayers and a bare, relaxed back. The lowest 2 are held. Its cell has 96 atoms.", "method": "Plane-wave PAW DFT, with a dipole correction, a 2×2 k-mesh and 0.03 eV of Gaussian smearing, from which the energies are extrapolated to none. r²SCAN+rVV10 (cutoff 510 eV) chose the structures. PBEsol (510 eV) and rev-vdW-DF2 (510 eV) relaxed those again wherever they give a value, with no wider search. All are on r²SCAN+rVV10's lattice. In the DFT code each final energy had a search for lower electronic states with collinear spins, which doesn't try every magnetic order. There is no spin–orbit, zero-point or thermal term, and no vibrations were calculated. The free atom is in each method's lowest state, which needn't be the real atom's.", "search": "The learned potentials PET-MAD-S v1.6.0 and PET-OMat-S v1.0.0 (with D3) and a third one relaxed 370 random, grown and altered starts, and any that split or came within 4.3 Å of its periodic image was dropped. r²SCAN+rVV10 at 450 eV on a 1×1 k-mesh shifted off Γ began to relax 16 of their low structures, and went on with 7, of which 2 had the full settings. A potential also chose some of the relaxations' steps, but every structure here ends on DFT's own forces (at most 0.06 eV/Å, or 0.08 in the other relaxed methods).", "definitions": "A cluster is heaped if an atom sits on top of others, or stands over 1.2 Å above one and clearly further from the slab, so an upright one counts. Any other is called flat, and can be tilted, puckered or even three-dimensional. Either may be a saddle. One under which a bond of the slab has parted counts apart, as reacted. Reactions, alloying and defects weren't searched for. But for their difference, the energies are of the lower of flat and heaped, and a positive binding is a gain.", "known_errors": "This method missed our own marks against measurements. In r²SCAN+rVV10, dimers' binding on metals had a median error of 47% (0.09 eV; always guessing the measured median gives 34%), too strong in 6 of 14, with the right sign in 10 of 11 changes over 0.1 eV. Lone atoms' binding, nearly all on metals, had a median error of 26% (0.53 eV; always guessing the measured median gives 15%), too strong in 21 of 26, with the right sign in 48 of 62 changes over 0.1 eV. Whether the flat cluster of six is the lower gave the observed wetting in 50 of 59 pairs, and wrongly said 'wets' in 9 and 'does not wet' in 0, while guessing that metals alone are wetted gets 50. No nitride, silica or passivated face was among these. A search of twice the effort from another seed, on 25 random pairs of this sort, ended over 0.1 eV lower for 8 of 129 structures and as much higher for 1 (by at most 1.2 eV, or 11% of that one's binding against free atoms). It found 6 forms that the first hadn't, and missed 3. With a denser mesh (and a metal one layer thicker) or a wider sheet, the binding per atom of 12 clusters of four against free atoms moved by at most 0.09 eV (2%). Heaped less flat moved by at most 0.11 eV (10% of its mean size), but for one case whose new search missed the lowest heap, by 2.0 eV.", "energies_eV": {"heaped less flat, for the whole cluster (positive if flat is lower)": {"r²SCAN+rVV10": 1.28, "PBEsol": 1.66, "rev-vdW-DF2": 1.81}, "binding per atom, against lone adatoms": {"r²SCAN+rVV10": 0.78, "PBEsol": 0.91, "rev-vdW-DF2": 0.93}, "binding of the last atom, against a lone adatom": {"r²SCAN+rVV10": 0.96, "PBEsol": 1.21, "rev-vdW-DF2": 1.16}, "energy per atom over the bulk metal": {"r²SCAN+rVV10": 1.86, "PBEsol": 2.01, "rev-vdW-DF2": 1.76}, "binding per atom, against free atoms": {"r²SCAN+rVV10": 3.93, "PBEsol": 4.67, "rev-vdW-DF2": 4.35}}, "agreement_on_the_sign": {"heaped less flat, for the whole cluster (positive if flat is lower)": "all 3 methods agree", "binding per atom, against lone adatoms": "all 3 methods agree"}, "changes_of_form": ["Of the heaped structures that r²SCAN+rVV10 followed, 5 became flat. So the one that is given may be barely stable, or a saddle."], "structures_in_r²SCAN+rVV10": {"surface_cell_ang": [[10.85, 0.0], [-4.94, 9.09]], "flat": {"shape": "a line", "raised_atoms": 0, "distances_between_neighbours_ang": [2.5, 2.5], "each_atom's_nearest_in_the_slab_ang": ["N 1.99", "N 2.04", "N 2.04"], "heights_over_the_clean_slab's_highest_atom_but_H_ang": [1.53, 1.59, 1.59], "largest_move_of_a_slab_atom_but_H_ang": 0.38, "bader_charge_e": 0.03, "atoms'_Hirshfeld_moments_muB": [0.3, 0.3, 0.5], "moment_of_the_cell_muB": 1.0, "highest_filled_and_lowest_empty_level_on_the_mesh_from_the_vacuum_eV": [-4.46, -3.99], "binding_within_the_cluster_lifted_off_and_frozen_eV": 3.92, "binding_of_that_frozen_cluster_to_the_slab_eV": 7.86, "distance_to_its_periodic_image_ang": 6.9, "atoms_from_its_middle_ang": ["Rh 0.01 -0.03 -0.04", "Rh -2.20 -1.18 0.02", "Rh 2.19 1.21 0.02"], "nearest_slab_atoms_ang": ["N 0.58 -1.07 -1.64", "N 3.32 0.46 -1.50", "N -2.20 -2.54 -1.50", "Ga -0.94 1.73 -1.61", "Ga 1.79 3.21 -1.50", "Ga -3.67 0.25 -1.50", "Ga -1.16 -1.23 -2.52", "Ga 1.66 0.30 -2.52", "N -2.05 0.44 -2.58", "N 0.74 1.96 -2.58", "Ga 4.56 1.78 -2.34", "Ga -3.97 -2.85 -2.34"]}, "heaped": {"shape": "planar", "raised_atoms": 1, "distances_between_neighbours_ang": [2.35, 2.39, 2.82], "each_atom's_nearest_in_the_slab_ang": ["Ga 3.75", "N 2.28, N 2.28", "Ga 2.50, Ga 2.50, N 2.58, Ga 2.72, N 2.77, N 2.78"], "heights_over_the_clean_slab's_highest_atom_but_H_ang": [3.43, 1.64, 1.43], "largest_move_of_a_slab_atom_but_H_ang": 0.3, "bader_charge_e": 0.2, "atoms'_Hirshfeld_moments_muB": [1.9, 1.7, 1.1], "moment_of_the_cell_muB": 5.0, "highest_filled_and_lowest_empty_level_on_the_mesh_from_the_vacuum_eV": [-4.59, -3.68], "binding_within_the_cluster_lifted_off_and_frozen_eV": 5.44, "binding_of_that_frozen_cluster_to_the_slab_eV": 5.06, "distance_to_its_periodic_image_ang": 7.5, "atoms_from_its_middle_ang": ["Rh 0.06 -0.10 1.26", "Rh -0.71 1.29 -0.53", "Rh 0.64 -1.19 -0.74"], "nearest_slab_atoms_ang": ["N -2.27 0.97 -2.16", "N 0.41 2.43 -2.15", "Ga 1.32 0.74 -2.17", "Ga -1.35 -0.70 -2.17", "N 0.31 -0.59 -3.22", "Ga 1.23 -2.28 -3.15", "N 2.86 -2.05 -2.16", "N 0.15 -3.52 -2.16", "Ga -1.23 2.26 -3.10"]}}, "lone_adatom": {"binding_against_the_free_atom_eV": {"r²SCAN+rVV10": 3.14, "PBEsol": 3.76, "rev-vdW-DF2": 3.42}, "in_r²SCAN+rVV10": {"each_atom's_nearest_in_the_slab_ang": ["N 2.23, N 2.23, Ga 2.53, Ga 2.54"], "heights_over_the_clean_slab's_highest_atom_but_H_ang": [1.49], "largest_move_of_a_slab_atom_but_H_ang": 0.2, "bader_charge_e": 0.1, "atoms'_Hirshfeld_moments_muB": [1.0], "moment_of_the_cell_muB": 1.0, "highest_filled_and_lowest_empty_level_on_the_mesh_from_the_vacuum_eV": [-4.86, -3.8]}}, "free_atom's_unpaired_electrons": {"r²SCAN+rVV10": 3.0, "PBEsol": 3.0, "rev-vdW-DF2": 3.0, "HSE06+D3(BJ)": 3.0}, "bulk_metal_cohesive_energy_eV": {"r²SCAN+rVV10": 5.79, "PBEsol": 6.67, "rev-vdW-DF2": 6.11}, "clean_slab_in_r²SCAN+rVV10": {"band_edges_from_the_vacuum_on_a_2x2_mesh_through_Gamma_eV": [-5.87, -3.91]}, "other_runs": "Those of the lone adatom, the clean slab and the other references are in this pair's record of two atoms, and each smaller cluster's in its own.", "run_times": ["relaxations with a learned potential, and not DFT, 4 runs (99 atoms): 1 to 19 s each on one shared H100.", "search for a cluster's structures on the learned potential PET-MAD-S v1.6.0 (99 atoms): 635 s on 8 vCPUs (AMD EPYC).", "search for a cluster's structures on the learned potential PET-OMat-S v1.0.0 (99 atoms): 411 s on 8 vCPUs (AMD EPYC).", "r²SCAN+rVV10 points of a first look at a cluster, in the DFT code, 8 runs (99 atoms): 230 to 519 s each on 8 vCPUs (AMD EPYC, Intel Xeon).", "r²SCAN+rVV10 points of a first look at a cluster (first steps chosen on PET-MAD-S v1.6.0, corrected to them), in the DFT code, 3 runs (99 atoms): 323 to 458 s each on 8 vCPUs (AMD EPYC, Intel Xeon).", "r²SCAN+rVV10 points of a first look at a cluster (first steps chosen on PET-OMat-S v1.0.0, corrected to them), in the DFT code, 5 runs (99 atoms): 285 to 969 s each on 8 vCPUs (AMD EPYC, Intel Xeon).", "r²SCAN+rVV10 points that relax a cluster, in the DFT code, 4 runs (99 atoms): 64 to 1,218 s each on 8 vCPUs (AMD EPYC).", "r²SCAN+rVV10 points that relax a cluster (first steps chosen on PET-MAD-S v1.6.0, corrected to them), in the DFT code (99 atoms): 841 s on 8 vCPUs (Intel Xeon).", "r²SCAN+rVV10 points that relax a cluster, with the search for lower states (first steps chosen on PET-MAD-S v1.6.0, corrected to them), in the DFT code (99 atoms): 1,345 s on 16 vCPUs (Intel Xeon).", "r²SCAN+rVV10 points that relax a cluster (first steps chosen on PET-OMat-S v1.0.0, corrected to them), in the DFT code (99 atoms): 990 s on 8 vCPUs (Intel Xeon).", "r²SCAN+rVV10 points that relax a cluster, with the search for lower states, in the DFT code (99 atoms): 1,550 s on 16 vCPUs (Intel Xeon).", "PBEsol points that relax a cluster, with the search for lower states (first steps chosen on PET-MAD-S v1.6.0, corrected to them), in the DFT code (99 atoms): 231 s on 16 vCPUs (AMD EPYC).", "rev-vdW-DF2 points that relax a cluster, with the search for lower states (first steps chosen on PET-MAD-S v1.6.0, corrected to them), in the DFT code (99 atoms): 256 s on 16 vCPUs (AMD EPYC).", "r²SCAN+rVV10 single points of a cluster lifted off its slab, with the search for lower states, in the DFT code, 2 runs (3 atoms): 1,033 to 1,552 s each on 8 vCPUs (Intel Xeon).", "PBEsol points that relax a cluster, with the search for lower states, in the DFT code (99 atoms): 738 s on 16 vCPUs (Intel Xeon 6975P-C).", "rev-vdW-DF2 points that relax a cluster, with the search for lower states, in the DFT code (99 atoms): 1,090 s on 16 vCPUs (Intel Xeon 6975P-C)."]}